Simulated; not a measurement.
{"material": "Pmc2₁ ScAlN₂(010) [wurtzite (10-10)] on Fm-3m CaO(100)", "family": "junctions of semiconductors and insulators", "design": {"substrate": "CaO", "film": "ScAlN2", "fit": 1}, "method": "One abrupt interface between two stoichiometric slabs in vacuum, at 0 K, with the film strained to the substrate. Indices are on the axes of each space group's standard setting. Each crystal was relaxed beforehand in r²SCAN+rVV10 in VASP. The learned potential PET-MAD ranked its faces and endings, and with D3 chose the arrangement, and but for magnetic metals and some other magnets set the film's thinning and inner displacements and each slab's far face, which DFT holds as they are. r²SCAN+rVV10 in our DFT code (PAW, 480 eV, dipole correction) relaxed up to 6 Å on each side of the interface, and the same atoms of each slab alone, for up to three pairs of endings. The values are those of the pair with the highest work of separation less the cost of its two cuts, which is the potential's less what the bare slabs gain in DFT. Band edges are those of the unstrained bulk crystals in HSE06, plus any spin–orbit shift from r²SCAN in VASP, lined up by the atoms' potentials in each slab's middle, and followed to the interface along any field there.", "check_against_measurements": {"summary": "The valence offsets were compared with published measurements on 103 pairs, whatever face was measured, and the conduction offsets on 40, many of them derived from measured gaps. They were 0.91 and 0.93 eV off (root mean square). Half of the valence offsets were within 0.38 eV, but 19 missed by over 1 eV, and the worst by 3.9 eV. Sorted afterwards, those with a face that is said to be made neutral by a partly filled plane, or with a warning of a field, did no better than predicting no change, and those with a gap of over 6 eV were about 1.2 eV off. The work and the dipole are unchecked. About a fifth of the library was added after this comparison: most of its magnets, ordered alloys and semimetals, every crystal of over 24 atoms, and those with Pr, Nd or a noble gas.", "properties": {"valence offset": {"bar": "missed, with a mean error in a change of 0.92 eV, against a bar of 0.35 and 1.76 for predicting no change", "least_change_taken_as_resolved": "0.95 eV"}, "conduction offset": {"bar": "missed, with a mean error in a change of 0.70 eV, against a bar of 0.35 and 1.42 for predicting no change", "least_change_taken_as_resolved": "0.95 eV"}}}, "known_limit": "Our DFT code often warns that a k-mesh, which is shifted off Γ, lacks the crystal's symmetry. For 107 bulk crystals with that warning, the HSE06 gaps were within 0.1 eV of VASP's. Its effect on the slabs is untested.", "warnings": ["Under this face, ScAlN₂'s ordered cell has planes with unlike shares of Sc and Al, where a random alloy's are alike. So its bare levels and the values belong to this ordering and ending, and needn't be the alloy's.", "ScAlN₂ is a small ordered cell, which stands for a crystal whose mixed atoms are usually disordered. Its gap and band edges may differ from a random one's by a few tenths of an eV.", "Nothing tests how far the two crystals would react in time, or whether this interface could be grown. Other faces, endings or oxygen contents can give very different values."], "substrate": {"formula": "CaO", "space_group": "Fm-3m", "lattice_lengths_A": [4.793, 4.793, 4.793], "face": "(100)", "cells_in_the_ending": 1, "outer_planes_before_relaxing": "CaO, CaO at 2.4 Å", "on_the_relaxed_bare_face": "each element's outermost atom lies at a depth of 0.0 Å for Ca and 0.0 Å for O", "hse06_gap_eV": 5.31, "r2scan_rvv10_gap_without_spin_orbit_coupling_eV": 4.16, "spin_orbit_coupling_included": false, "bare_ionisation_energy_eV": 5.2, "bare_electron_affinity_eV": -0.12}, "film": {"formula": "ScAlN2", "space_group": "Pmc2_1", "lattice_lengths_A": [3.322, 5.916, 4.934], "face": "(010)", "cells_in_the_ending": 1, "outer_planes_before_relaxing": "ScN, AlN at 1.0 Å, AlN at 2.8 Å", "on_the_relaxed_bare_face": "each element's outermost atom lies at a depth of 0.0 Å for Sc, 0.0 Å for N and 0.8 Å for Al", "note": "The lattice lengths are the unstrained crystal's, and the bare levels the strained film's.", "hse06_gap_eV": 4.21, "r2scan_rvv10_gap_without_spin_orbit_coupling_eV": 3.37, "spin_orbit_coupling_included": false, "bare_ionisation_energy_eV": 4.58, "bare_electron_affinity_eV": 0.37}, "fit": "2 cells of ScAlN₂(010) on 3 of CaO(100), with [100] along [011], in 34.5 Å² and 112 atoms; the film is strained by +3.0% and +2.0% in the plane and −2.4% along its normal", "values": {"valence_offset_eV": 1.44, "conduction_offset_eV": 0.34, "work_of_separation_J_per_m2": 1.4, "shortest_distance_across_A": 2.16, "interface_dipole_eV": 0.83, "alignment": "staggered (type II), with the lower conduction edge in CaO and the higher valence edge in ScAlN₂"}, "standard_errors": {}, "definitions": {"valence_offset_eV": "The film's valence edge less the substrate's.", "conduction_offset_eV": "The film's conduction edge less the substrate's.", "work_of_separation_J_per_m2": "The energy to part the interface into two relaxed slabs, with the film still strained.", "shortest_distance_across_A": "The shortest distance between an atom of the substrate and one of the film.", "interface_dipole_eV": "How far joining raises the film's levels against the substrate's, from where a common vacuum level puts them."}, "search": ["the learned potential PET-MAD, with D3's dispersion, relaxed 32 placings, and has a work of separation of 1.54 J/m² for this one", "CaO ends, before relaxing and in one cell of its face, in CaO, CaO at 2.4 Å", "ScAlN₂ ends, before relaxing and in one cell of its face, in ScN, AlN at 1.0 Å, AlN at 2.8 Å", "ScAlN₂'s indices are on its ordered cell's axes, and its (010) is the (10-10) face of its parent wurtzite"], "other_endings": [], "bonding": "shortest distance across 2.16 Å (Sc–O, the film's atom first); contacts within 1.17 times their covalent radii and 0.7 Å of both atoms' shortest: Sc–O 5.8 per nm² at 2.16–2.19 Å, N–Ca 5.8 per nm² at 2.79 Å, Al–Ca 5.8 per nm² at 3.10–3.34 Å", "structure": {"cell_A": [[3.389, 0.0, 0.0], [0.0, 10.168, 0.0], [0.0, 0.0, 53.76]], "symbols": "Ca O Ca O Ca O Ca O Ca O Ca O Ca O Ca O Ca O Ca O Ca O Ca O Ca O Ca O Ca O Ca O Ca O Ca O Ca O Ca O Ca O Ca O Ca O Ca O Sc N Al N N Al N Sc Sc N Al N N Al N Sc Sc N Al N N Al N Sc Sc N Al N N Al N Sc Sc N Al N N Al N Sc Sc N Al N N Al N Sc Sc N Al N N Al N Sc Sc N Al N N Al N Sc", "substrate_atoms": 48, "positions_from_the_learned_potential_A": [[1.7, 1.69, 6.92], [3.39, 10.16, 6.95], [0.0, 10.17, 9.28], [1.69, 1.69, 9.29], [1.69, 1.69, 11.67], [0.0, -0.0, 11.67], [0.0, -0.0, 14.07], [1.69, 1.69, 14.07], [1.69, 1.69, 16.47], [0.0, -0.0, 16.47], [0.0, -0.0, 18.86], [1.69, 1.69, 18.86], [1.7, 1.71, 21.3], [3.39, 0.06, 21.18], [0.0, 10.03, 23.45], [1.7, 1.44, 23.83], [1.7, 5.08, 6.92], [3.39, 3.39, 6.95], [0.0, 3.39, 9.28], [1.69, 5.08, 9.29], [1.69, 5.08, 11.67], [0.0, 3.39, 11.67], [0.0, 3.39, 14.07], [1.69, 5.08, 14.07], [1.69, 5.08, 16.47], [0.0, 3.39, 16.47], [0.0, 3.39, 18.86], [1.69, 5.08, 18.86], [1.7, 5.1, 21.41], [0.0, 3.38, 21.48], [0.01, 3.38, 23.97], [1.7, 5.22, 23.9], [1.7, 8.47, 6.92], [3.39, 6.78, 6.95], [0.0, 6.78, 9.28], [1.69, 8.47, 9.29], [1.69, 8.47, 11.67], [0.0, 6.78, 11.67], [0.0, 6.78, 14.07], [1.69, 8.47, 14.07], [1.69, 8.47, 16.47], [0.0, 6.78, 16.47], [0.0, 6.78, 18.86], [1.69, 8.47, 18.86], [1.69, 8.43, 21.13], [3.39, 6.74, 21.26], [0.0, 7.04, 23.75], [1.69, 8.54, 23.28], [1.69, 8.44, 46.84], [1.69, 5.38, 46.84], [3.39, 5.87, 46.07], [3.39, 7.79, 45.93], [3.39, 5.25, 44.26], [3.39, 3.38, 44.15], [1.69, 8.01, 43.3], [1.69, 5.84, 43.27], [1.69, 8.38, 41.21], [1.7, 5.48, 41.17], [0.0, 5.92, 40.29], [0.0, 7.8, 40.17], [0.0, 5.26, 38.53], [0.0, 3.37, 38.42], [1.7, 8.02, 37.53], [1.69, 5.84, 37.5], [1.69, 8.38, 35.43], [1.7, 5.48, 35.4], [0.0, 5.92, 34.52], [0.0, 7.8, 34.4], [0.0, 5.26, 32.76], [0.0, 3.37, 32.65], [1.7, 8.02, 31.76], [1.69, 5.84, 31.73], [1.7, 8.39, 29.67], [1.69, 5.5, 29.65], [3.39, 5.99, 28.8], [0.0, 7.86, 28.64], [0.0, 5.26, 27.1], [0.0, 3.42, 27.06], [1.7, 7.74, 26.05], [1.7, 5.65, 26.05], [1.69, 3.36, 46.84], [1.69, 0.29, 46.84], [3.39, 0.78, 46.07], [3.39, 2.71, 45.93], [3.39, 0.17, 44.26], [3.39, 8.46, 44.15], [1.69, 2.93, 43.3], [1.69, 0.76, 43.27], [1.69, 3.3, 41.21], [1.7, 0.4, 41.17], [0.0, 0.83, 40.29], [0.0, 2.72, 40.17], [0.0, 0.17, 38.53], [0.0, 8.46, 38.42], [1.7, 2.94, 37.53], [1.69, 0.76, 37.5], [1.69, 3.3, 35.43], [1.7, 0.4, 35.4], [0.0, 0.83, 34.52], [0.0, 2.72, 34.4], [0.0, 0.17, 32.76], [0.0, 8.46, 32.65], [1.7, 2.94, 31.76], [1.69, 0.76, 31.73], [1.7, 3.3, 29.7], [1.7, 0.36, 29.59], [0.0, 0.77, 28.7], [0.0, 2.65, 28.73], [0.0, 0.19, 26.82], [0.0, 8.36, 26.81], [1.7, 3.09, 26.15], [1.7, 1.04, 25.95]], "relaxed_positions_A": [[1.7, 1.69, 6.92], [3.39, 10.16, 6.95], [0.0, 10.17, 9.28], [1.69, 1.69, 9.29], [1.69, 1.69, 11.67], [0.0, 0.0, 11.67], [0.0, 0.0, 14.07], [1.69, 1.69, 14.07], [1.69, 1.69, 16.47], [0.0, 0.0, 16.47], [0.0, 0.0, 18.86], [1.69, 1.69, 18.86], [1.7, 1.71, 21.3], [3.39, 0.06, 21.18], [0.0, 10.03, 23.44], [1.69, 1.44, 23.83], [1.7, 5.08, 6.92], [3.39, 3.39, 6.95], [0.0, 3.39, 9.28], [1.69, 5.08, 9.29], [1.69, 5.08, 11.67], [0.0, 3.39, 11.67], [0.0, 3.39, 14.07], [1.69, 5.08, 14.07], [1.69, 5.08, 16.47], [0.0, 3.39, 16.47], [0.0, 3.39, 18.86], [1.69, 5.08, 18.86], [1.7, 5.1, 21.4], [0.0, 3.38, 21.47], [0.0, 3.37, 23.97], [1.7, 5.21, 23.9], [1.7, 8.47, 6.92], [3.39, 6.78, 6.95], [0.0, 6.78, 9.28], [1.69, 8.47, 9.29], [1.69, 8.47, 11.67], [0.0, 6.78, 11.67], [0.0, 6.78, 14.07], [1.69, 8.47, 14.07], [1.69, 8.47, 16.47], [0.0, 6.78, 16.47], [0.0, 6.78, 18.86], [1.69, 8.47, 18.86], [1.69, 8.43, 21.13], [3.39, 6.74, 21.25], [-0.0, 7.04, 23.75], [1.69, 8.54, 23.27], [1.69, 8.44, 46.86], [1.69, 5.37, 46.85], [3.39, 5.87, 46.08], [3.39, 7.79, 45.95], [3.39, 5.25, 44.28], [3.39, 3.38, 44.17], [1.69, 8.01, 43.32], [1.7, 5.84, 43.28], [1.7, 8.38, 41.22], [1.7, 5.48, 41.19], [0.0, 5.91, 40.3], [0.0, 7.8, 40.19], [0.0, 5.26, 38.55], [0.0, 3.37, 38.43], [1.7, 8.02, 37.55], [1.7, 5.84, 37.52], [1.7, 8.38, 35.45], [1.7, 5.48, 35.42], [0.0, 5.91, 34.53], [0.0, 7.8, 34.42], [0.0, 5.26, 32.78], [0.0, 3.37, 32.66], [1.7, 8.02, 31.78], [1.7, 5.84, 31.74], [1.7, 8.39, 29.68], [1.7, 5.49, 29.67], [3.39, 5.99, 28.8], [0.0, 7.86, 28.66], [0.0, 5.26, 27.1], [0.0, 3.41, 27.07], [1.7, 7.73, 26.05], [1.7, 5.65, 26.04], [1.69, 3.36, 46.86], [1.69, 0.29, 46.85], [3.39, 0.78, 46.08], [3.39, 2.71, 45.95], [3.39, 0.17, 44.28], [3.39, 8.46, 44.17], [1.69, 2.93, 43.32], [1.7, 0.75, 43.28], [1.7, 3.3, 41.22], [1.7, 0.39, 41.19], [0.0, 0.83, 40.3], [0.0, 2.72, 40.19], [0.0, 0.17, 38.55], [0.0, 8.45, 38.43], [1.7, 2.93, 37.55], [1.7, 0.75, 37.52], [1.7, 3.3, 35.45], [1.7, 0.39, 35.42], [0.0, 0.83, 34.53], [0.0, 2.72, 34.42], [0.0, 0.17, 32.78], [0.0, 8.45, 32.66], [1.7, 2.93, 31.78], [1.7, 0.75, 31.74], [1.7, 3.3, 29.71], [1.7, 0.36, 29.61], [0.0, 0.77, 28.71], [0.0, 2.66, 28.74], [0.0, 0.2, 26.83], [0.0, 8.36, 26.81], [1.7, 3.08, 26.17], [1.7, 1.04, 25.95]], "largest_force_eV_per_A": 0.018}, "run_times": ["structure search with the learned potential PET-MAD and D3 (112 atoms): 157 s on 16 vCPUs (AMD EPYC).", "r²SCAN+rVV10 potentials and edges of a bulk crystal in our DFT code, 2 runs (2 to 8 atoms): 4 s each on 16 vCPUs (AMD EPYC).", "HSE06 band edges of a bulk crystal in our DFT code, 2 runs (2 to 8 atoms): 5 to 9 s each on 16 vCPUs (AMD EPYC).", "r²SCAN+rVV10 relaxation of a slab in our DFT code, 3 runs (48 to 112 atoms): 39 to 143 s each on 16 vCPUs (AMD EPYC, Intel Xeon).", "r²SCAN+rVV10 single point of a slab in our DFT code, 3 runs (48 to 112 atoms): 18 to 66 s each on 16 vCPUs (AMD EPYC)."]}